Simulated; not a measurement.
{"title": "Electromigration barriers: the Al vacancy in Al", "crystal": {"formula": "Al", "structure": "fcc", "space group": "Fm-3m (225)", "r²SCAN conventional cell's edges in Å, and its angles": [3.995, 3.995, 3.995, 90.0, 90.0, 90.0]}, "method": "Plane-wave PAW DFT in our DFT code, in a periodic cell of 108 sites, at the perfect crystal's lattice at 0 K, with no spin–orbit coupling or zero-point energy. The learned potential PET-MAD proposed the starting structures, and gives none of the values. Structures and vibrations are r²SCAN's, without spin, with 0.25 eV of Gaussian smearing and k-points about 0.19 Å⁻¹ apart. Energies are single points on an interpolated mesh that is three times as fine, extrapolated from 0.15 eV of smearing to none, each with a search for lower electronic and magnetic states at 0.37 Å⁻¹. PBEsol and RPBE take those structures, scaled to their own volumes of the crystal. The smooth cutoff's middle is 360 eV in r²SCAN and 360 eV in the others. Each energy is corrected to zero pressure, by r²SCAN's stress and bulk modulus.", "lab_check": "This method missed its lab check. The main method differed from the measured values of 12 energies of vacancies' formation and migration by 12% on average; 5 elements' activation energies of self-diffusion by 3% on average; 5 elements' diffusion coefficients at high temperatures by a factor of 6.9 on average (all too low); 7 tracers' activation energies in compounds by 27% on average (5 too high); and 4 tracers' diffusion coefficients in compounds by a factor of 110 on average (all too low). Those are in Al, Co, Cu, Mo, MoSi2, Ni2Si, Ni3Al, NiAl, TiAl and W, and we found no firm value for Ru, Rh or Ir. Only the compounds' tracers were outside our limits. Compounds were taken as exactly stoichiometric, though a slight excess of one element can move their energies by more than these misses.", "our_tests": "In r²SCAN, in five or six crystals of high symmetry, cells of over twice the size moved 24 single defects' formation energies by 2% on average (0.13 eV at most), and 10 vacancies' barriers by 2% (0.08 eV). One of those cells' 9 searches for an interstitial missed its lowest form, by 0.2 eV. Denser k-points moved such energies by under 1% on average, and prefactors by up to threefold. A second search, on another potential, repeated 20 of 20 defects' barriers, and VASP's single points differed on 13 by under 1% on average (0.04 eV at most). A search can still miss a lower form or route. ", "about": "As this defect travels it carries 1 Al atom the other way. A migration barrier is the highest saddle of the lowest route found on which the defect advances without end, over the lowest form that has the same atoms, which needn't lie on that route. How much it carries depends on its number too, so the activation energy adds its formation energy, with atoms taken from or given to the bulk. Rates are from classical harmonic transition-state theory, with the forms in equilibrium with each other, and are poor for barriers under about 0.15 eV. All methods use r²SCAN's vibrations of all the free atoms, in which any mode under 1.0 THz counts as that, but for a saddle's unstable one. Diffusion is that of a walk on the listed hops. A hop with no prefactor of its own takes that of r²SCAN's limiting one, and a form with no vibrations of its own takes the entropy of r²SCAN's lowest. The walk's count of parallel paths can be threefold off. The temperatures stand for a working chip, an accelerated test and the hottest step in making its wiring, at zero pressure. The current's force isn't calculated here. Lengths are in Å, volumes in Å³, charges in e and moments in μB. Bader charges are rough, and are left out where the program found their basins unstable.", "search": {"about": "The potential tried hops of near atoms into an empty site, and of two in a chain where one alone fell back. The defect had to stay within about 5 Å across, with at most three further misplaced atoms or empty sites. It sought no saddle over 7 eV. r²SCAN screened the likely hops by single points, and refined the lowest routes by climbing-image elastic bands.", "on the potential": {"forms": 1, "elastic bands": 2}, "in r²SCAN": {"single points": 3, "relaxations": 1, "elastic bands": 1}}, "formation energy of its lowest form, eV": {"r²SCAN": 0.73, "PBEsol": 0.77, "RPBE": 0.65, "spread": "0.12 eV, or 16% of their mean size"}, "supercell": [[0.0, 11.9846, 0.0], [0.0, 0.0, 11.9846], [11.9846, 0.0, 0.0]], "perfect crystal, in r²SCAN": {"Al": {}}, "forms, with energies over each method's lowest": [{"form": 1, "energy, eV": {"r²SCAN": 0.0, "PBEsol": 0.0, "RPBE": 0.0}, "in r²SCAN": {"parts": [{"part": "Al vacancy", "neighbours": {"Al": "12 at 2.79"}, "neighbours in the perfect cell": {"Al": "12 at 2.82"}}], "structure": {"elements, in order": "Al107", "positions": [[9.9641, 1.9746, 0.0001], [9.9638, 0.0002, 1.9744], [3.9946, -0.0002, 0.0], [6.015, 1.9747, -0.0003], [7.9898, 3.9955, 0.0], [9.9862, 5.9924, 0.0001], [6.0156, -0.0001, 1.9742], [7.9897, 1.9747, 1.9744], [9.9876, 3.9949, 1.9979], [7.9898, 0.0001, 3.9955], [9.9876, 1.9979, 3.9949], [9.9862, 0.0, 5.9923], [0.0004, -0.0001, 0.0001], [1.9974, 1.9963, 0.0001], [4.0032, 3.9864, 0.0], [5.9934, 5.9923, 0.0], [7.9897, 7.9896, 0.0], [9.9638, 10.0106, -0.0001], [1.9975, 0.0, 1.9964], [3.9949, 1.9978, 1.9979], [5.9919, 3.9949, 1.9978], [7.9898, 5.9924, 1.9963], [9.9875, 7.9899, 1.9979], [4.0035, -0.0001, 3.9863], [5.9921, 1.9977, 3.9949], [7.9899, 3.9864, 3.9864], [9.9868, 5.9924, 3.9932], [5.9934, -0.0001, 5.9923], [7.9899, 1.9963, 5.9924], [9.9869, 3.9931, 5.9923], [7.9898, -0.0001, 7.9892], [9.9877, 1.9978, 7.9897], [9.9644, 0.0, 10.01], [-0.0085, 3.9864, 0.0001], [1.9973, 5.9924, 0.0001], [4.0032, 7.9981, 0.0], [6.0152, 10.01, -0.0001], [0.0, 1.9978, 1.9979], [1.9975, 3.9932, 1.9971], [3.9965, 5.9922, 1.997], [5.9918, 7.9896, 1.9978], [7.9897, 10.0107, 1.9738], [-0.0085, -0.0001, 3.9864], [1.9974, 1.9969, 3.9932], [3.9938, 3.9959, 3.9959], [5.9928, 5.9922, 3.9931], [7.9898, 7.9984, 3.9862], [9.9877, 9.9869, 3.9949], [1.9976, -0.0001, 5.9922], [3.9966, 1.9969, 5.9922], [5.9929, 3.9931, 5.9923], [7.9898, 5.9923, 5.9922], [9.9868, 7.9914, 5.9923], [4.0034, -0.0001, 7.9981], [5.992, 1.9977, 7.9897], [7.9898, 3.9865, 7.9982], [9.9868, 5.9923, 7.9914], [6.0155, -0.0003, 10.0103], [7.9897, 1.9743, 10.0101], [9.9875, 3.9949, 9.9868], [-0.0086, 7.9984, 0.0001], [1.9975, 9.9882, 0.0001], [-0.0017, 5.9923, 1.9971], [1.9973, 7.9914, 1.9971], [3.9948, 9.9868, 1.9979], [0.0013, 3.9959, 3.996], [1.9975, 5.9923, 3.9924], [3.9937, 7.9885, 3.9959], [5.9921, 9.9867, 3.9948], [-0.0016, 1.9969, 5.9924], [1.9976, 3.9924, 5.9923], [3.9974, 5.9922, 5.9923], [5.9928, 7.9913, 5.9922], [7.9899, 9.9882, 5.9922], [-0.0084, -0.0002, 7.9983], [1.9974, 1.9969, 7.9914], [3.9938, 3.9959, 7.9887], [5.9928, 5.9922, 7.9915], [7.9898, 7.9983, 7.9982], [9.9878, 9.9867, 7.9896], [1.9974, 0.0, 9.9883], [3.9948, 1.9977, 9.9867], [5.9919, 3.9949, 9.9867], [7.9898, 5.9924, 9.9883], [9.9876, 7.9898, 9.9868], [0.0, 9.9869, 1.9979], [0.0012, 7.9886, 3.9961], [1.9975, 9.9876, 3.9932], [-0.0023, 5.9921, 5.9924], [1.9975, 7.9922, 5.9923], [3.9966, 9.9875, 5.9922], [0.0012, 3.9959, 7.9887], [1.9975, 5.9922, 7.9923], [3.9937, 7.9886, 7.9886], [5.9919, 9.9866, 7.9895], [0.0, 1.9978, 9.9869], [1.9974, 3.9932, 9.9877], [3.9965, 5.9923, 9.9876], [5.9918, 7.9896, 9.9867], [7.9899, 10.0101, 10.0099], [-0.0015, 9.9875, 5.9923], [0.0012, 7.9885, 7.9888], [1.9975, 9.9875, 7.9914], [-0.0017, 5.9922, 9.9878], [1.9974, 7.9914, 9.9877], [3.9948, 9.9868, 9.9867], [0.0001, 9.9867, 9.9868]]}}}], "hops, with energies likewise": [{"hop": 1, "from form": 1, "to form": 1, "moves": ["Al goes 2.76 Å along about ⟨110⟩, from Al's site to Al's site"], "saddle, eV": {"r²SCAN": 0.78, "PBEsol": 0.64, "RPBE": 0.61}, "r²SCAN Vineyard prefactor from form 1, THz": 7.3}], "directions": {"in any direction": {"the hops in one period of r²SCAN's route, each in some orientation and sense": [1], "limiting hop": {"r²SCAN": 1, "PBEsol": 1, "RPBE": 1}, "migration barrier, eV": {"r²SCAN": 0.78, "PBEsol": 0.64, "RPBE": 0.61, "spread": "0.17 eV, or 26% of their mean size"}, "activation energy, with its formation, eV": {"r²SCAN": 1.52, "PBEsol": 1.41, "RPBE": 1.26, "spread": "0.26 eV, or 18% of their mean size"}, "r²SCAN migration volume": 3.7, "r²SCAN barrier in the fixed cell, with the structures' own k-points and smearing, eV": {"our DFT code": 0.79, "VASP's single points on our DFT code's structures": 0.79}, "rates": {"r²SCAN unstable mode, i THz": 3.7, "r²SCAN Vineyard prefactor from form 1, in the fixed cell, THz": 7.3, "prefactor with thermal expansion, as used, THz": 28.0, "log10 of the passages over one such saddle each way, per second, over the number of defects in the lowest form": {"100 °C": {"r²SCAN": 2.9, "PBEsol": 4.9, "RPBE": 5.2, "spread": 2.3}, "300 °C": {"r²SCAN": 6.6, "PBEsol": 7.9, "RPBE": 8.1, "spread": 1.5}, "400 °C": {"r²SCAN": 7.6, "PBEsol": 8.7, "RPBE": 8.9, "spread": 1.3}}}, "log10 of the defect's own diffusion coefficient at 300 °C, in cm²/s": {"r²SCAN": -8.2, "PBEsol": -6.9, "RPBE": -6.7}, "limiting saddle, in r²SCAN": {"moving atoms": [{"element": "Al", "off the straight line": 0.0, "neighbours": {"Al": "4 at 2.59, 4 at 3.07"}}], "structure": {"elements, in order": "Al107", "positions": [[8.9882, 0.999, 0.0], [10.0191, -0.032, 2.1391], [4.0075, 0.0042, 0.0], [6.0723, 1.9509, 0.0], [8.0363, 3.9149, 0.0], [9.983, 5.9797, 0.0], [6.0196, -0.0033, 1.9916], [7.9577, 2.0294, 2.1393], [9.9905, 3.9676, 1.9916], [7.9773, -0.0125, 4.0341], [9.9997, 2.0099, 4.0341], [9.9955, -0.0084, 5.9923], [-0.0798, 0.0464, 0.0], [1.985, 1.9932, 0.0], [4.0074, 3.978, 0.0], [6.0091, 5.9798, 0.0], [7.994, 8.0022, 0.0], [9.9407, 10.067, -0.0001], [1.988, 0.0012, 1.987], [4.0044, 1.9962, 1.987], [5.9904, 3.9968, 1.994], [7.991, 5.9828, 1.987], [9.986, 7.9992, 1.987], [3.9986, -0.0016, 3.9782], [5.9619, 2.0029, 4.0203], [7.9842, 4.0253, 4.0203], [9.9887, 5.9885, 3.9782], [5.9783, -0.0066, 5.9923], [7.9815, 2.0057, 5.9923], [9.9937, 4.0089, 5.9923], [7.9773, -0.0125, 7.9505], [9.9997, 2.0099, 7.9505], [10.0191, -0.032, 9.8455], [-0.0263, 3.9684, 0.0], [1.988, 5.9828, 0.0], [4.0043, 7.9991, 0.0], [6.0187, 10.0135, 0.0], [-0.0273, 2.0006, 1.9916], [1.9988, 3.9937, 1.9932], [3.9939, 5.9932, 1.9908], [5.9934, 7.9884, 1.9932], [7.9865, 10.0144, 1.9916], [0.0303, -0.0056, 4.0202], [1.9937, 1.9989, 3.9782], [3.9882, 3.9993, 3.9871], [5.9878, 5.9989, 3.9871], [7.9882, 7.9935, 3.9782], [9.9927, 9.9568, 4.0202], [2.0137, -0.0027, 5.9923], [3.9785, 2.0, 5.9923], [5.9801, 4.0071, 5.9923], [7.9871, 6.0086, 5.9923], [9.9898, 7.9734, 5.9923], [3.9986, -0.0016, 8.0064], [5.9619, 2.0029, 7.9643], [7.9842, 4.0253, 7.9643], [9.9887, 5.9886, 8.0064], [6.0196, -0.0033, 9.993], [7.9578, 2.0294, 9.8453], [9.9905, 3.9676, 9.993], [-0.0168, 8.0022, 0.0], [1.9849, 10.004, 0.0], [-0.0011, 5.9936, 1.9932], [1.9984, 7.9888, 1.9908], [3.9935, 9.9883, 1.9932], [0.0073, 4.0021, 3.9968], [2.0031, 5.998, 3.9908], [3.9891, 7.984, 3.9908], [5.985, 9.9798, 3.9968], [0.014, 2.0039, 5.9923], [2.0001, 3.9946, 5.9923], [3.992, 5.9952, 5.9923], [5.9926, 7.987, 5.9923], [7.9832, 9.9731, 5.9923], [0.0304, -0.0056, 7.9644], [1.9937, 1.9989, 8.0064], [3.9882, 3.9993, 7.9975], [5.9879, 5.9989, 7.9976], [7.9882, 7.9935, 8.0063], [9.9927, 9.9568, 7.9644], [1.988, 0.0012, 9.9976], [4.0044, 1.9962, 9.9976], [5.9904, 3.9968, 9.9906], [7.991, 5.9828, 9.9976], [9.986, 7.9992, 9.9976], [0.0019, 9.9852, 1.994], [0.0045, 7.983, 3.9871], [2.0041, 9.9826, 3.9871], [-0.0003, 5.995, 5.9923], [2.0004, 7.9868, 5.9923], [3.9922, 9.9875, 5.9923], [0.0073, 4.0021, 7.9877], [2.0032, 5.998, 7.9938], [3.9892, 7.984, 7.9938], [5.985, 9.9799, 7.9877], [-0.0272, 2.0006, 9.993], [1.9988, 3.9937, 9.9914], [3.994, 5.9932, 9.9938], [5.9934, 7.9884, 9.9914], [7.9865, 10.0144, 9.993], [0.0122, 9.9749, 5.9923], [0.0045, 7.983, 7.9975], [2.0041, 9.9827, 7.9975], [-0.0011, 5.9936, 9.9914], [1.9984, 7.9888, 9.9938], [3.9936, 9.9883, 9.9914], [0.0019, 9.9852, 9.9906]]}}}}, "repeated in a cell of 256 sites, with no vibrations": {"formation energy, eV": {"r²SCAN": 0.7, "PBEsol": 0.73, "RPBE": 0.62}, "migration barrier, eV": {"in any direction": {"r²SCAN": 0.78, "PBEsol": 0.63, "RPBE": 0.6}}}, "for reference, copper's vacancy, calculated alike": {"migration barrier, eV": {"r²SCAN": 0.81, "PBEsol": 0.82, "RPBE": 0.69}, "activation energy, with its formation, eV": {"r²SCAN": 1.96, "PBEsol": 2.07, "RPBE": 1.68}}, "run_times": ["r²SCAN relaxation of the crystal, and its stresses in each functional, in our DFT code (1 atoms): 11 s on 16 vCPUs (AMD EPYC).", "r²SCAN relaxation in our DFT code, 4 runs (107 to 256 atoms): 6 to 10 s each on one H200.", "r²SCAN single point, with a search for lower electronic states, in our DFT code (108 atoms): 62 s on 16 vCPUs (AMD EPYC).", "PBEsol single point, with a search for lower electronic states, in our DFT code, 6 runs (107 to 256 atoms): 10 to 18 s each on one H200.", "RPBE single point, with a search for lower electronic states, in our DFT code, 6 runs (107 to 256 atoms): 12 to 17 s each on one H200.", "r²SCAN vibrations in our DFT code, 4 runs (107 to 108 atoms): 8 to 67 s each on one H200.", "search for forms and paths on a learned potential, 2 runs (107 to 255 atoms): 62 to 200 s each on 16 vCPUs (AMD EPYC).", "r²SCAN single points on proposed structures in our DFT code, 2 runs (107 to 255 atoms): 8 to 11 s each on one H200.", "r²SCAN climbing-image elastic band in our DFT code, 2 runs (107 to 255 atoms): 21 to 22 s each on one H200.", "r²SCAN single point, with a search for lower electronic states, in our DFT code, 5 runs (107 to 256 atoms): 11 to 41 s each on one H200."]}